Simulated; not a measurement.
{"material": "P6₃mc InN(0001)A on P3₁21 BiPO₄(0001)", "family": "junctions of semiconductors and insulators", "design": {"substrate": "BiPO4", "film": "InN", "fit": 1}, "method": "One abrupt interface between two stoichiometric slabs in vacuum, at 0 K, with the film strained to the substrate. Indices are on the axes of each space group's standard setting. Each crystal was relaxed beforehand in r²SCAN+rVV10 in VASP. The learned potential PET-MAD ranked its faces and endings, and with D3 chose the arrangement, and but for magnetic metals and some other magnets set the film's thinning and inner displacements and each slab's far face, which DFT holds as they are. r²SCAN+rVV10 in our DFT code (PAW, 480 eV, dipole correction) relaxed up to 6 Å on each side of the interface, and the same atoms of each slab alone, for up to three pairs of endings. The values are those of the pair with the highest work of separation less the cost of its two cuts, which is the potential's less what the bare slabs gain in DFT. Band edges are those of the unstrained bulk crystals in HSE06, plus any spin–orbit shift, lined up by the atoms' potentials in each slab's middle, and followed to the interface along any field there. The spin–orbit shifts of BiPO₄ and InN are HSE06's own, on that build. They're how far the whole zone's edges move, against the mean potential, when the coupling is turned on. A bare slab's levels follow its field only until a band edge reaches the Fermi level, but the dipole follows it all the way, as the joined cell's levels do.", "check_against_measurements": {"summary": "The valence offsets were compared with published measurements on 103 pairs, whatever face was measured, and the conduction offsets on 40, many of them derived from measured gaps. They were 0.91 and 0.93 eV off (root mean square). Half of the valence offsets were within 0.38 eV, but 19 missed by over 1 eV, and the worst by 3.9 eV. Sorted afterwards, those with a face that is said to be made neutral by a partly filled plane, or with a warning of a field, did no better than predicting no change, and those with a gap of over 6 eV were about 1.2 eV off. The work and the dipole are unchecked. About a fifth of the library was added after this comparison: most of its magnets, ordered alloys and semimetals, every crystal of over 24 atoms, and those with Pr, Nd or a noble gas.", "properties": {"valence offset": {"bar": "missed, with a mean error in a change of 0.92 eV, against a bar of 0.35 and 1.76 for predicting no change", "least_change_taken_as_resolved": "0.95 eV"}, "conduction offset": {"bar": "missed, with a mean error in a change of 0.70 eV, against a bar of 0.35 and 1.42 for predicting no change", "least_change_taken_as_resolved": "0.95 eV"}}}, "warnings": ["Nothing tests how far the two crystals would react in time, or whether this interface could be grown. Other faces, endings or oxygen contents can give very different values."], "caution": "Some of these results are doubtful; see the notes after them.", "substrate": {"formula": "BiPO4", "space_group": "P3_121", "lattice_lengths_A": [6.953, 6.953, 6.444], "face": "(0001)", "cells_in_the_ending": 2, "outer_planes_before_relaxing": "BiO₄, P₂ at 1.1 Å, Bi₂O₆ at 2.1 Å, O₂ at 2.4 Å", "on_the_relaxed_bare_face": "each element's outermost atom lies at a depth of 0.0 Å for O, 0.2 Å for Bi and 0.8 Å for P", "hse06_gap_eV": 4.91, "r2scan_rvv10_gap_without_spin_orbit_coupling_eV": 4.89, "spin_orbit_coupling_included": true, "bare_ionisation_energy_eV": 8.67, "bare_electron_affinity_eV": 3.76}, "film": {"formula": "InN", "space_group": "P6_3mc", "lattice_lengths_A": [3.54, 3.54, 5.723], "face": "(0001)A", "cells_in_the_ending": 4, "outer_planes_before_relaxing": "N, In₄ at 2.2 Å, N₄ at 2.9 Å", "on_the_relaxed_bare_face": "each element's outermost atom lies at a depth of 0.0 Å for N and 1.2 Å for In", "note": "The lattice lengths are the unstrained crystal's, and the bare levels the strained film's.", "hse06_gap_eV": 0.68, "r2scan_rvv10_gap_without_spin_orbit_coupling_eV": 0.04, "spin_orbit_coupling_included": true, "bare_ionisation_energy_eV": null, "bare_electron_affinity_eV": null}, "fit": "8 cells of InN(0001)A on 2 of BiPO₄(0001), with [11-20] along [1-210], in 83.7 Å² and 236 atoms; the film is strained by −1.8% and −1.8% in the plane and +1.4% along its normal", "values": {"valence_offset_eV": 1.24, "conduction_offset_eV": -2.99, "work_of_separation_J_per_m2": 1.74, "shortest_distance_across_A": 2.13, "interface_dipole_eV": -1.17, "alignment": "straddling (type I), with the lower conduction edge in InN and the higher valence edge in InN"}, "standard_errors": {}, "definitions": {"valence_offset_eV": "The film's valence edge less the substrate's.", "conduction_offset_eV": "The film's conduction edge less the substrate's.", "work_of_separation_J_per_m2": "The energy to part the interface into two relaxed slabs, with the film still strained.", "shortest_distance_across_A": "The shortest distance between an atom of the substrate and one of the film.", "interface_dipole_eV": "How far joining raises the film's levels against the substrate's, from where a common vacuum level puts them."}, "search": ["the learned potential PET-MAD, with D3's dispersion, relaxed 32 placings of 2 pairs of endings, and has a work of separation of 1.66 J/m² for this one", "BiPO₄(0001) is made neutral by a partly filled outer plane, and ends, before relaxing and in 2 cells of its face, in BiO₄, P₂ at 1.1 Å, Bi₂O₆ at 2.1 Å, O₂ at 2.4 Å", "InN(0001)A is made neutral by a partly filled outer plane, and ends, before relaxing and in 4 cells of its face, in N, In₄ at 2.2 Å, N₄ at 2.9 Å"], "other_endings": ["in the same DFT with InN ending in In₃, N₄ at 0.7 Å, In₄ at 2.9 Å, which ranks 0.19 J/m² behind: valence offset +1.95 eV, conduction offset −2.28 eV, dipole −1.91 eV and work of separation 1.82 J/m², with In–O nearest across (its joined cell's furthest atom, of Bi, moved 1.88 Å; less sure, for a field in a slab, next to no gap in the joined cell, states deep in a bare slab's gap, a rearranged joined cell, a rearranged bare slab and the start of a reaction or of mixing)"], "bonding": "shortest distance across 2.13 Å (In–O, the film's atom first); contacts within 1.17 times their covalent radii and 0.7 Å of both atoms' shortest: In–O 6.0 per nm² at 2.13–2.42 Å, N–Bi 3.6 per nm² at 2.22–2.36 Å", "structure": {"cell_A": [[3.476, 6.021, 0.0], [-10.429, 6.021, 0.0], [0.0, 0.0, 56.0]], "symbols": "Bi O O O O P P O O O O Bi Bi O O O O P P O O O O Bi Bi O O O O P P O O O O Bi Bi O O O O P P O O O O Bi Bi O O O O P P O O O O Bi Bi O O O O P P O O O O Bi Bi O O O O P P O O O O Bi Bi O O O O P P O O O O Bi Bi O O O O P P O O O O Bi N N N In In In In N N N N In In In In N N N N In In In In N N N N In In In In N N N N In In In In N N N N In In In In N N N N In In In In N N N N In In In In N N N N In In In In N N N N In In In In N N N N In In In In N N N N In In In In N N N N In In In In N N N N In In In In N N N N In In In In N N N N In In In In N", "substrate_atoms": 108, "positions_from_the_learned_potential_A": [[1.59, 2.76, 7.25], [-0.49, 3.24, 7.07], [-4.48, 10.32, 7.31], [-3.02, 3.4, 7.06], [-6.99, 9.99, 7.26], [-1.83, 3.4, 7.92], [-5.7, 9.85, 8.11], [-1.62, 4.7, 8.81], [-5.65, 10.85, 9.34], [-1.83, 2.28, 9.03], [-5.62, 8.47, 8.78], [-0.02, 6.12, 9.11], [-7.05, 5.59, 8.99], [1.3, 3.93, 9.13], [-5.78, 3.88, 9.21], [-1.61, 7.52, 9.25], [-8.64, 7.62, 9.13], [1.5, 2.76, 10.14], [-1.98, 8.72, 10.12], [0.31, 2.48, 11.03], [-3.16, 8.36, 11.03], [-4.31, 3.04, 11.11], [-7.77, 9.04, 11.1], [-1.86, 3.18, 11.11], [-5.29, 9.07, 11.15], [-0.39, 5.38, 11.15], [-7.43, 5.24, 11.24], [1.34, 7.03, 11.44], [-5.66, 6.91, 11.35], [0.47, 6.07, 12.26], [-6.53, 6.01, 12.23], [1.29, 5.07, 13.09], [-5.66, 5.07, 13.09], [-0.44, 6.77, 13.27], [-7.4, 6.77, 13.27], [1.67, 2.89, 13.32], [-1.81, 8.91, 13.32], [-0.87, 3.0, 13.37], [-4.34, 9.02, 13.37], [-3.2, 3.65, 13.55], [-6.68, 9.67, 13.55], [-1.95, 3.38, 14.39], [-5.43, 9.4, 14.39], [-1.56, 4.6, 15.23], [-5.04, 10.62, 15.23], [-2.17, 2.25, 15.42], [-5.64, 8.27, 15.42], [0.14, 6.02, 15.47], [-6.81, 6.02, 15.47], [1.31, 3.77, 15.51], [-5.64, 3.77, 15.51], [-1.56, 7.44, 15.7], [-8.52, 7.44, 15.7], [1.53, 2.65, 16.54], [-1.95, 8.67, 16.54], [0.27, 2.37, 17.38], [-3.2, 8.39, 17.38], [-4.34, 3.02, 17.57], [-7.82, 9.04, 17.57], [-1.81, 3.14, 17.61], [-5.29, 9.16, 17.61], [-0.44, 5.27, 17.66], [-7.4, 5.27, 17.66], [1.29, 6.97, 17.85], [-5.66, 6.97, 17.85], [0.42, 6.02, 18.69], [-6.53, 6.02, 18.69], [1.29, 5.07, 19.53], [-5.66, 5.07, 19.53], [-0.44, 6.77, 19.72], [-7.4, 6.77, 19.72], [1.67, 2.89, 19.76], [-1.81, 8.91, 19.76], [-0.87, 3.0, 19.81], [-4.34, 9.02, 19.81], [-3.2, 3.65, 20.0], [-6.68, 9.67, 20.0], [-1.95, 3.35, 20.87], [-5.42, 9.39, 20.84], [-1.54, 4.6, 21.67], [-5.06, 10.62, 21.69], [-2.19, 2.2, 21.83], [-5.66, 8.24, 21.84], [0.18, 6.04, 21.9], [-6.82, 6.04, 21.83], [1.33, 3.71, 21.98], [-5.81, 3.7, 21.88], [-1.52, 7.44, 22.12], [-8.43, 7.41, 22.32], [1.52, 2.65, 23.09], [-1.97, 8.66, 22.92], [0.23, 2.27, 23.81], [-3.25, 8.23, 23.76], [-4.5, 3.2, 23.97], [-7.89, 9.17, 24.13], [-1.63, 3.18, 24.39], [-5.67, 9.09, 24.1], [-0.45, 5.22, 24.27], [-7.09, 4.79, 24.57], [0.98, 7.13, 24.34], [-6.05, 6.93, 24.18], [0.13, 6.24, 25.24], [-6.68, 6.09, 25.31], [1.03, 5.64, 26.35], [-5.63, 5.64, 26.37], [-1.02, 6.99, 26.0], [-7.85, 6.77, 25.99], [-2.67, 9.05, 25.67], [-6.05, 9.97, 48.94], [-6.11, 3.94, 48.93], [-7.81, 6.9, 48.93], [-4.34, 4.73, 48.26], [-7.81, 4.93, 48.29], [-2.43, 8.04, 48.26], [-6.24, 8.04, 48.26], [-4.33, 4.94, 46.1], [-7.81, 4.93, 46.07], [-2.61, 7.93, 46.1], [-6.06, 7.94, 46.1], [-6.06, 9.96, 45.37], [-6.09, 3.94, 45.37], [-7.81, 6.92, 45.37], [-4.33, 6.94, 45.36], [-6.07, 9.95, 43.21], [-6.07, 3.93, 43.21], [-7.81, 6.94, 43.21], [-4.33, 6.94, 43.21], [-4.33, 4.93, 42.47], [-7.81, 4.93, 42.47], [-2.59, 7.94, 42.47], [-6.07, 7.94, 42.47], [-4.33, 4.93, 40.31], [-7.81, 4.93, 40.31], [-2.59, 7.94, 40.31], [-6.07, 7.94, 40.31], [-6.07, 9.95, 39.57], [-6.07, 3.93, 39.57], [-7.81, 6.94, 39.57], [-4.33, 6.94, 39.57], [-6.07, 9.95, 37.41], [-6.07, 3.93, 37.41], [-7.81, 6.94, 37.41], [-4.33, 6.94, 37.41], [-4.33, 4.93, 36.66], [-7.81, 4.93, 36.66], [-2.59, 7.94, 36.66], [-6.07, 7.94, 36.66], [-4.33, 4.93, 34.5], [-7.81, 4.93, 34.5], [-2.59, 7.94, 34.5], [-6.07, 7.94, 34.5], [-6.07, 9.95, 33.76], [-6.07, 3.93, 33.76], [-7.81, 6.94, 33.76], [-4.33, 6.94, 33.76], [-6.12, 9.95, 31.61], [-6.03, 3.96, 31.54], [-7.86, 6.96, 31.62], [-4.34, 6.96, 31.62], [-4.22, 4.97, 30.9], [-7.87, 4.94, 30.97], [-2.61, 7.94, 30.89], [-6.1, 7.94, 30.92], [-4.12, 5.03, 28.68], [-7.86, 4.93, 28.8], [-2.66, 8.0, 28.67], [-6.15, 7.89, 28.8], [-5.98, 9.83, 27.88], [-5.98, 4.1, 28.48], [-7.9, 6.94, 28.13], [-4.47, 7.04, 27.81], [-4.82, 8.72, 26.27], [-2.57, 3.94, 48.94], [0.85, 3.94, 48.93], [-0.86, 6.9, 48.93], [2.61, 4.73, 48.26], [-0.86, 4.93, 48.29], [1.05, 2.01, 48.26], [-2.77, 2.02, 48.26], [2.62, 4.94, 46.1], [-0.86, 4.93, 46.07], [0.87, 1.91, 46.1], [-2.58, 1.91, 46.1], [-2.58, 3.94, 45.37], [0.87, 3.94, 45.37], [-0.86, 6.92, 45.37], [-0.86, 0.92, 45.36], [-2.59, 3.93, 43.21], [0.88, 3.93, 43.21], [-0.85, 6.94, 43.21], [-0.85, 0.92, 43.21], [2.62, 4.93, 42.47], [-0.85, 4.93, 42.47], [0.88, 1.92, 42.47], [-2.59, 1.92, 42.47], [2.62, 4.93, 40.31], [-0.85, 4.93, 40.31], [0.88, 1.92, 40.31], [-2.59, 1.92, 40.31], [-2.59, 3.93, 39.57], [0.88, 3.93, 39.57], [-0.85, 6.94, 39.57], [-0.85, 0.92, 39.57], [-2.59, 3.93, 37.41], [0.88, 3.93, 37.41], [-0.85, 6.94, 37.41], [-0.85, 0.92, 37.41], [2.62, 4.93, 36.66], [-0.85, 4.93, 36.66], [0.88, 1.92, 36.66], [-2.59, 1.92, 36.66], [2.62, 4.93, 34.5], [-0.85, 4.93, 34.5], [0.88, 1.92, 34.5], [-2.59, 1.92, 34.5], [-2.59, 3.93, 33.76], [0.88, 3.93, 33.76], [-0.85, 6.94, 33.76], [-0.85, 0.92, 33.76], [-2.56, 3.9, 31.63], [0.94, 3.93, 31.59], [-0.89, 6.94, 31.63], [-0.85, 0.85, 31.59], [2.62, 4.92, 30.67], [-0.81, 4.91, 30.92], [0.83, 1.93, 30.82], [-2.58, 1.88, 30.93], [2.65, 4.88, 28.44], [-0.83, 4.93, 28.82], [0.79, 1.92, 28.65], [-2.65, 1.87, 28.82], [-2.45, 3.82, 27.98], [0.72, 3.89, 27.71], [-0.9, 6.91, 28.17], [-0.99, 0.99, 27.72], [-1.07, 2.94, 26.52]], "relaxed_positions_A": [[1.59, 2.76, 7.25], [-0.49, 3.24, 7.07], [-4.48, 10.32, 7.31], [-3.02, 3.4, 7.06], [-6.99, 9.99, 7.26], [-1.83, 3.4, 7.92], [-5.7, 9.85, 8.11], [-1.62, 4.7, 8.81], [-5.65, 10.85, 9.34], [-1.83, 2.28, 9.03], [-5.62, 8.47, 8.78], [-0.02, 6.12, 9.11], [-7.05, 5.59, 8.99], [1.3, 3.93, 9.13], [-5.78, 3.88, 9.21], [-1.61, 7.52, 9.25], [-8.64, 7.62, 9.13], [1.5, 2.76, 10.14], [-1.98, 8.72, 10.12], [0.31, 2.48, 11.03], [-3.16, 8.36, 11.03], [-4.31, 3.04, 11.11], [-7.77, 9.04, 11.1], [-1.86, 3.18, 11.11], [-5.29, 9.07, 11.15], [-0.39, 5.38, 11.15], [-7.43, 5.24, 11.24], [1.34, 7.03, 11.44], [-5.66, 6.91, 11.35], [0.47, 6.07, 12.26], [-6.53, 6.01, 12.23], [1.29, 5.07, 13.09], [-5.66, 5.07, 13.09], [-0.44, 6.77, 13.27], [-7.4, 6.77, 13.27], [1.67, 2.89, 13.32], [-1.81, 8.91, 13.32], [-0.87, 3.0, 13.37], [-4.34, 9.02, 13.37], [-3.2, 3.65, 13.55], [-6.68, 9.67, 13.55], [-1.95, 3.38, 14.39], [-5.43, 9.4, 14.39], [-1.56, 4.6, 15.23], [-5.04, 10.62, 15.23], [-2.17, 2.25, 15.42], [-5.64, 8.27, 15.42], [0.14, 6.02, 15.47], [-6.81, 6.02, 15.47], [1.31, 3.77, 15.51], [-5.64, 3.77, 15.51], [-1.56, 7.44, 15.7], [-8.52, 7.44, 15.7], [1.53, 2.65, 16.54], [-1.95, 8.67, 16.54], [0.27, 2.37, 17.38], [-3.2, 8.39, 17.38], [-4.34, 3.02, 17.57], [-7.82, 9.04, 17.57], [-1.81, 3.14, 17.61], [-5.29, 9.16, 17.61], [-0.44, 5.27, 17.66], [-7.4, 5.27, 17.66], [1.29, 6.97, 17.85], [-5.66, 6.97, 17.85], [0.42, 6.02, 18.69], [-6.53, 6.02, 18.69], [1.29, 5.07, 19.53], [-5.66, 5.07, 19.53], [-0.44, 6.77, 19.72], [-7.4, 6.77, 19.72], [1.67, 2.89, 19.76], [-1.81, 8.91, 19.76], [-0.87, 3.0, 19.81], [-4.34, 9.02, 19.81], [-3.2, 3.65, 20.0], [-6.68, 9.67, 20.0], [-1.95, 3.36, 20.87], [-5.42, 9.4, 20.84], [-1.53, 4.6, 21.66], [-5.06, 10.64, 21.68], [-2.19, 2.2, 21.83], [-5.67, 8.25, 21.84], [0.18, 6.03, 21.88], [-6.81, 6.04, 21.82], [1.32, 3.68, 21.98], [-5.82, 3.68, 21.88], [-1.52, 7.42, 22.13], [-8.44, 7.36, 22.35], [1.51, 2.62, 23.09], [-1.97, 8.64, 22.91], [0.21, 2.26, 23.81], [-3.26, 8.21, 23.76], [-4.5, 3.19, 23.96], [-7.9, 9.16, 24.13], [-1.64, 3.19, 24.38], [-5.69, 9.09, 24.11], [-0.42, 5.21, 24.26], [-7.09, 4.8, 24.58], [0.98, 7.14, 24.34], [-6.02, 6.93, 24.19], [0.15, 6.24, 25.23], [-6.66, 6.09, 25.32], [1.05, 5.64, 26.34], [-5.63, 5.62, 26.38], [-1.02, 6.97, 25.99], [-7.83, 6.79, 26.0], [-2.69, 9.04, 25.66], [-6.04, 9.97, 48.95], [-6.1, 3.94, 48.94], [-7.81, 6.91, 48.95], [-4.33, 4.73, 48.27], [-7.81, 4.93, 48.3], [-2.42, 8.04, 48.27], [-6.24, 8.05, 48.27], [-4.33, 4.95, 46.11], [-7.81, 4.93, 46.09], [-2.6, 7.94, 46.11], [-6.06, 7.94, 46.11], [-6.05, 9.96, 45.38], [-6.08, 3.94, 45.38], [-7.81, 6.92, 45.38], [-4.33, 6.94, 45.37], [-6.07, 9.95, 43.23], [-6.07, 3.93, 43.23], [-7.8, 6.94, 43.23], [-4.33, 6.94, 43.23], [-4.33, 4.93, 42.48], [-7.8, 4.93, 42.48], [-2.59, 7.94, 42.48], [-6.07, 7.94, 42.48], [-4.33, 4.93, 40.32], [-7.8, 4.93, 40.32], [-2.59, 7.94, 40.32], [-6.07, 7.94, 40.32], [-6.07, 9.95, 39.58], [-6.07, 3.93, 39.58], [-7.8, 6.94, 39.58], [-4.33, 6.94, 39.58], [-6.07, 9.95, 37.42], [-6.07, 3.93, 37.42], [-7.8, 6.94, 37.42], [-4.33, 6.94, 37.42], [-4.33, 4.93, 36.68], [-7.8, 4.93, 36.68], [-2.59, 7.94, 36.68], [-6.07, 7.94, 36.68], [-4.33, 4.93, 34.52], [-7.8, 4.93, 34.52], [-2.59, 7.94, 34.52], [-6.07, 7.94, 34.52], [-6.07, 9.95, 33.77], [-6.07, 3.93, 33.77], [-7.8, 6.94, 33.77], [-4.33, 6.94, 33.77], [-6.12, 9.95, 31.62], [-6.03, 3.97, 31.56], [-7.86, 6.96, 31.64], [-4.33, 6.96, 31.64], [-4.22, 4.98, 30.9], [-7.86, 4.95, 30.97], [-2.61, 7.95, 30.88], [-6.1, 7.94, 30.93], [-4.11, 5.05, 28.7], [-7.86, 4.94, 28.81], [-2.66, 8.02, 28.67], [-6.15, 7.89, 28.82], [-5.97, 9.82, 27.88], [-5.98, 4.12, 28.46], [-7.9, 6.95, 28.13], [-4.47, 7.05, 27.81], [-4.83, 8.72, 26.27], [-2.57, 3.95, 48.95], [0.85, 3.94, 48.94], [-0.85, 6.91, 48.95], [2.62, 4.73, 48.27], [-0.86, 4.93, 48.3], [1.05, 2.02, 48.27], [-2.76, 2.02, 48.27], [2.62, 4.95, 46.11], [-0.85, 4.93, 46.09], [0.87, 1.92, 46.11], [-2.58, 1.92, 46.11], [-2.58, 3.94, 45.38], [0.87, 3.94, 45.38], [-0.85, 6.92, 45.38], [-0.85, 0.92, 45.37], [-2.59, 3.93, 43.23], [0.89, 3.93, 43.23], [-0.85, 6.94, 43.23], [-0.85, 0.92, 43.23], [2.63, 4.93, 42.48], [-0.85, 4.93, 42.48], [0.89, 1.92, 42.48], [-2.59, 1.92, 42.48], [2.63, 4.93, 40.32], [-0.85, 4.93, 40.32], [0.89, 1.92, 40.32], [-2.59, 1.92, 40.32], [-2.59, 3.93, 39.58], [0.89, 3.93, 39.58], [-0.85, 6.94, 39.58], [-0.85, 0.92, 39.58], [-2.59, 3.93, 37.42], [0.89, 3.93, 37.42], [-0.85, 6.94, 37.42], [-0.85, 0.92, 37.42], [2.63, 4.93, 36.68], [-0.85, 4.93, 36.68], [0.89, 1.92, 36.68], [-2.59, 1.92, 36.68], [2.63, 4.93, 34.52], [-0.85, 4.93, 34.52], [0.89, 1.92, 34.52], [-2.59, 1.92, 34.52], [-2.59, 3.93, 33.77], [0.89, 3.93, 33.77], [-0.85, 6.94, 33.77], [-0.85, 0.92, 33.77], [-2.55, 3.91, 31.65], [0.94, 3.93, 31.61], [-0.89, 6.94, 31.64], [-0.85, 0.86, 31.61], [2.63, 4.92, 30.67], [-0.81, 4.92, 30.92], [0.83, 1.94, 30.82], [-2.59, 1.89, 30.93], [2.66, 4.88, 28.45], [-0.83, 4.94, 28.82], [0.78, 1.93, 28.67], [-2.65, 1.87, 28.82], [-2.45, 3.83, 27.98], [0.72, 3.9, 27.71], [-0.9, 6.91, 28.16], [-0.99, 1.0, 27.72], [-1.07, 2.94, 26.52]], "largest_force_eV_per_A": 0.07}, "notes_on_the_results": {"warnings": ["BiPO₄'s bare levels, and so the dipole, are those of its partly filled plane, and may be far from a real surface's. So may the line-up, where the crystals hardly bond.", "InN's bare levels, and so the dipole, are those of its partly filled plane, and may be far from a real surface's. So may the line-up, where the crystals hardly bond.", "r²SCAN all but closes InN's gap, so its edges are less sure.", "The joined cell has rearranged, moving an atom of N in InN by 2.2 Å, and another search could end elsewhere.", "Alone, the slab of BiPO₄ has rearranged, moving an atom of O by 1.8 Å. Its bare levels are that slab's, and the work is measured against it.", "Alone, the slab of InN has rearranged, moving an atom of N by 2.2 Å. Its bare levels are that slab's, and the work is measured against it.", "The comparison with measurements had no search of the whole zone, and took every spin–orbit shift from r²SCAN, so it doesn't test how the edges of BiPO₄ and InN are found here."], "why_null": "Values of bare_ionisation_energy_eV and bare_electron_affinity_eV that aren't known to be sound are left out."}, "run_times": ["structure search with the learned potential PET-MAD and D3 (236 atoms): 943 s on 16 vCPUs (AMD EPYC).", "r²SCAN+rVV10 potentials and edges of a bulk crystal in our DFT code, 2 runs (4 to 18 atoms): 4 to 7 s each on 16 vCPUs (AMD EPYC).", "HSE06 band edges of a bulk crystal in our DFT code, 2 runs (4 to 18 atoms): 6 to 23 s each on 16 vCPUs (AMD EPYC).", "r²SCAN+rVV10 relaxation of a slab in our DFT code, 5 runs (108 to 236 atoms): 126 to 928 s each on 16 vCPUs (AMD EPYC, Intel Xeon).", "r²SCAN+rVV10 single point of a slab in our DFT code, 5 runs (108 to 236 atoms): 78 to 336 s each on 16 vCPUs (AMD EPYC, Intel Xeon).", "HSE06 band edges of BiPO₄, at listed points and over the zone, in our DFT code (18 atoms): 28 s on 16 vCPUs (AMD EPYC).", "HSE06 band edges of BiPO₄ over the zone, without and with spin–orbit coupling, each started from r²SCAN, in our DFT code (18 atoms): 442 s on 16 vCPUs (Intel Xeon).", "HSE06 band edges of InN, at listed points and over the zone, in our DFT code (4 atoms): 10 s on 16 vCPUs (AMD EPYC).", "HSE06 band edges of InN over the zone, without and with spin–orbit coupling, each started from r²SCAN, in our DFT code (4 atoms): 100 s on 16 vCPUs (Intel Xeon)."]}